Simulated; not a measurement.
{"property": "nucleation of a metal on a surface: a small cluster, flat against heaped", "metal": "Cu", "atoms": 2, "substrate": "bare Ge(100), with buckled dimers (p(2×2))", "series": ["Cu clusters on bare Ge(100), with buckled dimers (p(2×2)), by the number of atoms", "Clusters of 2 atoms on bare Ge(100), with buckled dimers (p(2×2)), by the metal", "Clusters of 2 Cu atoms, by the substrate"], "slab": "The slab was cut from the bulk crystal, with 7 atomic layers and an H-capped back. The lowest 2 layers and their H are held. Its cell has 72 atoms. The p(2×2) buckling stands in for the real face's closely related c(4×2).", "method": "Plane-wave PAW DFT, with a dipole correction, a 2×2 k-mesh shifted off Γ and 0.03 eV of Gaussian smearing, from which the energies are extrapolated to none. r²SCAN+rVV10 (cutoff 510 eV) chose the structures. PBEsol (510 eV) and rev-vdW-DF2 (510 eV) relaxed those again wherever they give a value, with no wider search. All are on r²SCAN+rVV10's lattice. HSE06+D3(BJ) (510 eV) gives single points on r²SCAN+rVV10's structures. In the DFT code each final energy had a search for lower electronic states with collinear spins, which doesn't try every magnetic order. There is no spin–orbit, zero-point or thermal term, and no vibrations were calculated. The free atom is in each method's lowest state, which needn't be the real atom's.", "search": "The learned potentials PET-MAD-S v1.6.0 and PET-OMat-S v1.0.0 (with D3) and a third one relaxed 406 random, grown and altered starts, some of them as deep as the lone adatom, and any that split or came within 4.3 Å of its periodic image was dropped. r²SCAN+rVV10 at 450 eV on a 1×1 k-mesh shifted off Γ began to relax 29 of their low structures, and went on with 9, of which 2 had the full settings. A potential also chose some of the relaxations' steps, but every structure here ends on DFT's own forces (at most 0.06 eV/Å, or 0.08 in the other relaxed methods). The lone adatom was relaxed from a structure that another search had found. In rev-vdW-DF2 the lone adatom is a lower one, at another site or spin than the one that is printed, from a separate search for its diffusion in the same cell. The clusters had no such search, so that is left out of the agreement on the binding's sign.", "definitions": "A cluster is heaped if an atom sits on top of others, or stands over 1.2 Å above one and clearly further from the slab, so an upright one counts. Any other is called flat, and can be tilted, puckered or even three-dimensional. Either may be a saddle. One under which a bond of the slab has parted counts apart, as reacted. Reactions, alloying and defects weren't searched for. But for their difference, the energies are of the lower of flat and heaped, and a positive binding is a gain.", "known_errors": "This method missed our own marks against measurements. In r²SCAN+rVV10, dimers' binding on metals had a median error of 47% (0.09 eV; always guessing the measured median gives 34%), too strong in 6 of 14, with the right sign in 10 of 11 changes over 0.1 eV. Lone atoms' binding, nearly all on metals, had a median error of 26% (0.53 eV; always guessing the measured median gives 15%), too strong in 21 of 26, with the right sign in 48 of 62 changes over 0.1 eV. Whether the flat cluster of six is the lower gave the observed wetting in 50 of 59 pairs, and wrongly said 'wets' in 9 and 'does not wet' in 0, while guessing that metals alone are wetted gets 50. No nitride, silica or passivated face was among these. A search of twice the effort from another seed, on 25 random pairs of this sort, ended over 0.1 eV lower for 8 of 129 structures and as much higher for 1 (by at most 1.2 eV, or 11% of that one's binding against free atoms). It found 6 forms that the first hadn't, and missed 3. With a denser mesh (and a metal one layer thicker) or a wider sheet, the binding per atom of 12 clusters of four against free atoms moved by at most 0.09 eV (2%). Heaped less flat moved by at most 0.11 eV (10% of its mean size), but for one case whose new search missed the lowest heap, by 2.0 eV.", "doubts": ["Some of these results are doubtful; see the notes after them."], "energies_eV": {"heaped less flat, for the whole cluster (positive if flat is lower)": {"r²SCAN+rVV10": 0.48, "PBEsol": 0.67, "rev-vdW-DF2": 0.39, "HSE06+D3(BJ)": 0.4}, "binding per atom, against lone adatoms": {"r²SCAN+rVV10": -0.01, "PBEsol": -0.06, "rev-vdW-DF2": -0.1, "HSE06+D3(BJ)": 0.15}, "binding of the last atom, against a lone adatom": {"r²SCAN+rVV10": -0.03, "PBEsol": -0.11, "rev-vdW-DF2": -0.2, "HSE06+D3(BJ)": 0.3}, "energy per atom over the bulk metal": {"r²SCAN+rVV10": 0.7, "PBEsol": 0.54, "rev-vdW-DF2": 0.62}, "binding per atom, against free atoms": {"r²SCAN+rVV10": 3.43, "PBEsol": 3.54, "rev-vdW-DF2": 2.98, "HSE06+D3(BJ)": 2.98}}, "agreement_on_the_sign": {"heaped less flat, for the whole cluster (positive if flat is lower)": "all 4 methods agree", "binding per atom, against lone adatoms": "the methods disagree"}, "structures_in_r²SCAN+rVV10": {"surface_cell_ang": [[11.31, 0.0], [0.0, 11.31]], "flat": {"shape": "a line", "raised_atoms": 0, "distances_between_neighbours_ang": [2.69], "each_atom's_nearest_in_the_slab_ang": ["Ge 2.40, Ge 2.40, Ge 2.51, Ge 2.55, Ge 2.55, Ge 2.66", "Ge 2.47, Ge 2.47, Ge 2.48, Ge 2.50, Ge 2.59, Ge 2.80"], "heights_over_the_clean_slab's_highest_atom_but_H_ang": [-2.01, -1.95], "largest_move_of_a_slab_atom_but_H_ang": 1.06, "bader_charge_e": 0.1, "atoms'_Hirshfeld_moments_muB": [0.0, 0.0], "moment_of_the_cell_muB": 0.0, "highest_filled_and_lowest_empty_level_on_the_mesh_from_the_vacuum_eV": [-4.85, -4.55], "binding_within_the_cluster_lifted_off_and_frozen_eV": 1.63, "binding_of_that_frozen_cluster_to_the_slab_eV": 5.24, "distance_to_its_periodic_image_ang": 9.6, "atoms_from_its_middle_ang": ["Cu 0.95 -0.95 -0.03", "Cu -0.95 0.95 0.03"], "nearest_slab_atoms_ang": ["Ge -1.23 -1.80 0.47", "Ge 1.80 1.23 0.47", "Ge -2.53 -0.50 -1.20", "Ge 0.50 2.53 -1.20", "Ge 0.01 -0.01 2.10", "Ge -1.97 1.97 2.07", "Ge 3.26 -0.35 -0.93", "Ge 0.35 -3.26 -0.93", "Ge -1.05 1.05 -2.55", "Ge 1.79 -1.79 -2.41", "Ge -3.72 1.08 0.46", "Ge -1.07 3.72 0.46"]}, "heaped": {"shape": "a line", "raised_atoms": 1, "distances_between_neighbours_ang": [2.53], "each_atom's_nearest_in_the_slab_ang": ["Ge 2.41, Ge 2.42", "Ge 2.44, Ge 2.48, Ge 2.48, Ge 2.50, Ge 2.50, Ge 2.59"], "heights_over_the_clean_slab's_highest_atom_but_H_ang": [0.43, -1.96], "largest_move_of_a_slab_atom_but_H_ang": 0.99, "bader_charge_e": 0.2, "atoms'_Hirshfeld_moments_muB": [0.0, 0.0], "moment_of_the_cell_muB": 0.0, "highest_filled_and_lowest_empty_level_on_the_mesh_from_the_vacuum_eV": [-4.82, -4.45], "binding_within_the_cluster_lifted_off_and_frozen_eV": 1.9, "binding_of_that_frozen_cluster_to_the_slab_eV": 4.49, "distance_to_its_periodic_image_ang": 11.0, "atoms_from_its_middle_ang": ["Cu 0.30 -0.30 1.19", "Cu -0.30 0.30 -1.19"], "nearest_slab_atoms_ang": ["Ge -1.37 1.37 0.72", "Ge 1.95 -1.95 0.58", "Ge 0.28 2.67 -0.81", "Ge -2.67 -0.28 -0.81", "Ge 1.80 1.21 -2.21", "Ge -1.21 -1.80 -2.21", "Ge 0.28 -0.28 -3.65"]}}, "states_in_HSE06+D3(BJ)": {"flat": {"moment_of_the_cell_muB": 0.0, "highest_filled_and_lowest_empty_level_on_the_mesh_from_the_vacuum_eV": [-4.96, -4.33]}, "heaped": {"moment_of_the_cell_muB": 0.0, "highest_filled_and_lowest_empty_level_on_the_mesh_from_the_vacuum_eV": [-4.92, -4.21]}, "clean slab": {"band_edges_from_the_vacuum_on_a_2x2_mesh_through_Gamma_eV": [-5.05, -4.41]}, "D3's_part_of_heaped_less_flat_which_can_jump_with_coordination_eV": 0.13}, "lone_adatom": {"binding_against_the_free_atom_eV": {"r²SCAN+rVV10": 3.45, "PBEsol": 3.59, "rev-vdW-DF2": 3.08, "HSE06+D3(BJ)": 2.83}, "in_r²SCAN+rVV10": {"each_atom's_nearest_in_the_slab_ang": ["Ge 2.44, Ge 2.44, Ge 2.46, Ge 2.46, Ge 2.47, Ge 2.47"], "heights_over_the_clean_slab's_highest_atom_but_H_ang": [-2.21], "largest_move_of_a_slab_atom_but_H_ang": 0.43, "bader_charge_e": -0.01, "atoms'_Hirshfeld_moments_muB": [0.1], "moment_of_the_cell_muB": 1.0, "highest_filled_and_lowest_empty_level_on_the_mesh_from_the_vacuum_eV": [-4.81, -4.52]}}, "free_atom's_unpaired_electrons": {"r²SCAN+rVV10": 1.0, "PBEsol": 1.0, "rev-vdW-DF2": 1.0, "HSE06+D3(BJ)": 1.0}, "bulk_metal_cohesive_energy_eV": {"r²SCAN+rVV10": 4.14, "PBEsol": 4.08, "rev-vdW-DF2": 3.6}, "clean_slab_in_r²SCAN+rVV10": {"band_edges_from_the_vacuum_on_a_2x2_mesh_through_Gamma_eV": [-4.95, -4.65]}, "notes_on_the_results": {"doubts": ["The lone adatom lies 2.2 Å below the slab's highest atom but H, and so in the surface or a hollow of it.", "An atom of the flat cluster lies 2.0 Å below the slab's highest atom but H, and so in the surface or a hollow of it.", "An atom of the heaped cluster lies 2.0 Å below the slab's highest atom but H, and so in the surface or a hollow of it.", "The cluster that the energies use lies wholly beneath the slab's top layer, so they say nothing of how the metal binds to this surface or wets it."]}, "run_times": ["relaxations with a learned potential, and not DFT, 6 runs (73 to 74 atoms): 1 to 9 s each on one shared H100.", "search for a cluster's structures on the learned potential PET-MAD-S v1.6.0, 2 runs (73 to 74 atoms): 221 to 465 s each on 8 vCPUs (AMD EPYC).", "search for a cluster's structures on the learned potential PET-OMat-S v1.0.0, 2 runs (73 to 74 atoms): 136 to 236 s each on 8 vCPUs (AMD EPYC, Intel Xeon).", "r²SCAN+rVV10 points of a first look at a cluster, in the DFT code, 14 runs (73 to 74 atoms): 85 to 161 s each on 8 vCPUs (AMD EPYC, Intel Xeon).", "r²SCAN+rVV10 points of a first look at a cluster (first steps chosen on PET-MAD-S v1.6.0, corrected to them), in the DFT code, 6 runs (73 to 74 atoms): 99 to 350 s each on 8 vCPUs (AMD EPYC, Intel Xeon).", "r²SCAN+rVV10 points of a first look at a cluster (first steps chosen on PET-OMat-S v1.0.0, corrected to them), in the DFT code, 11 runs (73 to 74 atoms): 94 to 173 s each on 8 vCPUs (AMD EPYC, Intel Xeon).", "r²SCAN+rVV10 points that relax a cluster (first steps chosen on PET-OMat-S v1.0.0, corrected to them), in the DFT code, 3 runs (73 to 74 atoms): 34 to 126 s each on 8 vCPUs (AMD EPYC, Intel Xeon).", "r²SCAN+rVV10 points that relax a cluster, with the search for lower states (first steps chosen on PET-MAD-S v1.6.0, corrected to them), in the DFT code (74 atoms): 283 s on 16 vCPUs (AMD EPYC).", "r²SCAN+rVV10 points that relax a cluster, with the search for lower states (first steps chosen on PET-OMat-S v1.0.0, corrected to them), in the DFT code, 2 runs (73 to 74 atoms): 414 to 678 s each on 16 vCPUs (Intel Xeon).", "search for a cluster's structures at the lone adatom's depth, on the learned potential PET-MAD-S v1.6.0, 3 runs (74 atoms): 62 to 91 s each on 16 vCPUs (AMD EPYC).", "search for a cluster's structures at the lone adatom's depth, on the learned potential PET-OMat-S v1.0.0, 3 runs (74 atoms): 73 to 95 s each on 16 vCPUs (AMD EPYC).", "r²SCAN+rVV10 points that relax a cluster (first steps chosen on PET-MAD-S v1.6.0, corrected to them), in the DFT code (74 atoms): 40 s on 8 vCPUs (AMD EPYC).", "r²SCAN+rVV10 points of a first look at a cluster (first steps chosen on PET-MAD-S v1.6.0, corrected to them), in the DFT code, 4 runs (74 atoms): 21 to 35 s each on one H100.", "r²SCAN+rVV10 points of a first look at a cluster (first steps chosen on PET-OMat-S v1.0.0, corrected to them), in the DFT code, 3 runs (74 atoms): 16 to 20 s each on one H100.", "r²SCAN+rVV10 points that relax a cluster (first steps chosen on PET-OMat-S v1.0.0, corrected to them), in the DFT code (74 atoms): 17 s on one H100.", "PBEsol points that relax a cluster, with the search for lower states (first steps chosen on PET-MAD-S v1.6.0, corrected to them), in the DFT code (74 atoms): 247 s on 16 vCPUs (Intel Xeon).", "rev-vdW-DF2 points that relax a cluster, with the search for lower states (first steps chosen on PET-MAD-S v1.6.0, corrected to them), in the DFT code (74 atoms): 317 s on 16 vCPUs (Intel Xeon).", "HSE06+D3(BJ) single point of a cluster on its slab, with the search for lower states, in the DFT code, 3 runs (73 to 74 atoms): 47 to 58 s each on one H200.", "r²SCAN+rVV10 single points of a cluster lifted off its slab, with the search for lower states, in the DFT code, 2 runs (2 atoms): 34 to 35 s each on 8 vCPUs (AMD EPYC).", "PBEsol points that relax a cluster, with the search for lower states (first steps chosen on PET-OMat-S v1.0.0, corrected to them), in the DFT code (74 atoms): 159 s on 16 vCPUs (AMD EPYC).", "rev-vdW-DF2 points that relax a cluster, with the search for lower states (first steps chosen on PET-OMat-S v1.0.0, corrected to them), in the DFT code (74 atoms): 220 s on 16 vCPUs (Intel Xeon).", "r²SCAN+rVV10 points that relax a cluster, with the search for lower states, in the DFT code, 2 runs (73 to 74 atoms): 34 to 62 s each on one H100.", "r²SCAN+rVV10 relaxation of a clean slab (72 atoms): 172 s on 16 vCPUs (AMD EPYC).", "test of whether clusters break a slab's bonds, on the learned potential PET-MAD-S v1.6.0 (76 atoms): 125 s on 4 vCPUs (Intel Xeon).", "test of whether clusters break a slab's bonds, on the learned potential PET-OMat-S v1.0.0 (76 atoms): 76 s on 4 vCPUs (Intel Xeon).", "drawing of a cluster's random starts, 14 runs (73 to 78 atoms): 2 to 5 s each on 4 vCPUs (AMD EPYC).", "r²SCAN+rVV10 points that relax a cluster, in the DFT code (73 atoms): 42 s on 8 vCPUs (AMD EPYC).", "r²SCAN+rVV10 points that relax a cluster, with the search for lower states, in the DFT code (73 atoms): 344 s on 16 vCPUs (AMD EPYC).", "PBEsol relaxation of a clean slab, 2 runs (72 atoms): 30 to 645 s each on 16 vCPUs (AMD EPYC, Intel Xeon).", "PBEsol points that relax a cluster, with the search for lower states, in the DFT code (73 atoms): 268 s on 16 vCPUs (AMD EPYC).", "rev-vdW-DF2 relaxation of a clean slab, 2 runs (72 atoms): 38 to 236 s each on 16 vCPUs (AMD EPYC).", "rev-vdW-DF2 points that relax a cluster, with the search for lower states, in the DFT code (73 atoms): 416 s on 16 vCPUs (Intel Xeon).", "PBEsol points that relax a cluster, with the search for lower states, in the DFT code (73 atoms): 33 s on one H100.", "rev-vdW-DF2 points that relax a cluster, with the search for lower states, in the DFT code (73 atoms): 24 s on one H100.", "HSE06+D3(BJ) single point of a cluster on its slab, with the search for lower states, in the DFT code (73 atoms): 55 s on one H100.", "r²SCAN+rVV10 single point of a clean slab, with the search for lower states, in the DFT code (72 atoms): 139 s on 16 vCPUs (AMD EPYC).", "r²SCAN+rVV10 states of a free atom in the DFT code (1 atoms): 30 s on 8 vCPUs (AMD EPYC).", "r²SCAN+rVV10 relaxation of a bulk metal in the DFT code (1 atoms): 10 s on 8 vCPUs (AMD EPYC).", "r²SCAN+rVV10 single point of a clean slab, for its band edges, in the DFT code (72 atoms): 9 s on one H200.", "PBEsol single point of a clean slab, with the search for lower states, in the DFT code (72 atoms): 320 s on 16 vCPUs (Intel Xeon).", "PBEsol states of a free atom in the DFT code (1 atoms): 11 s on 8 vCPUs (AMD EPYC).", "PBEsol relaxation of a bulk metal in the DFT code (1 atoms): 8 s on 8 vCPUs (AMD EPYC).", "rev-vdW-DF2 single point of a clean slab, with the search for lower states, in the DFT code (72 atoms): 114 s on 16 vCPUs (AMD EPYC).", "rev-vdW-DF2 states of a free atom in the DFT code (1 atoms): 20 s on 8 vCPUs (AMD EPYC).", "rev-vdW-DF2 relaxation of a bulk metal in the DFT code (1 atoms): 8 s on 8 vCPUs (AMD EPYC).", "HSE06+D3(BJ) single point of a clean slab, with the search for lower states, in the DFT code (72 atoms): 42 s on one H200.", "HSE06+D3(BJ) states of a free atom in the DFT code (1 atoms): 29 s on 8 vCPUs (AMD EPYC).", "HSE06+D3(BJ) single point of a clean slab, for its band edges, in the DFT code (72 atoms): 19 s on one H200."]}